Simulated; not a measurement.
{"reaction": "SiH(CH3)2(N(CH3)2) + SiH4 → SiH2(CH3)(N(CH3)2) + SiH3CH3", "what": "Exchange of ligands in the gas: CH3 on Si changes places with H on the Si of SiH4.", "about": "One reaction of two uncharged molecules in the gas. The first is a precursor for atomic layer or chemical vapour deposition, a fragment of one or the product of its earlier exchanges, and the other a co-reactant, etchant, by-product or radical that it may meet. Such reactions run where doses overlap, and are only analogues of those on a surface. The reaction was listed by rule, so the same pair may react faster in another way, and its molecules may never have been made. Each is taken as a monomer, though some, such as BH3 and many of Al's, dimerise. Formulas show which atoms are joined, and no multiple bonds.", "method": {"program": "PySCF 2.15.1, in Gaussian basis sets with density fitting. Elements beyond Kr have scalar-relativistic core potentials, and lighter ones no relativity.", "search": "The learned potential OrbMol-v2 searched each molecule's shapes, conformers and spins. It sought the path from random guesses with the bonds half made, and by drawing the free molecules together, and followed each saddle down on both sides. Isomers of one complex are taken to interconvert freely.", "structures": "The lowest few forms of each molecule and the lowest path's saddles were relaxed in ωB97X-D3(BJ), in def2-TZVP with def2-SVP on C and H. So were that path's intermediates, and the reactants' complex and the deepest one where the potential binds them by over 34 kJ/mol, in one whole spin. That functional also gave the harmonic vibrations (by finite differences), the dipoles, the Mayer bond orders and the Hirshfeld charges, whose free atoms are spherical, spin-restricted Hartree–Fock ones.", "energies": "Single points on those structures in def2-TZVPD, with no counterpoise correction. ωB97M-V is the main method, and each molecule has the spin that is lowest in it. Open shells are unrestricted, and so is a singlet saddle, pair's complex or molecule with a partly filled d shell, where ωB97X-D3(BJ) finds that lower. Those states were tested for stability only in that functional, from which the others start. The d⁰ molecules of Cr, Ru and Os were tested too, unless a doubt says otherwise, but are taken as open shells only where all four functionals prefer that by 8 kJ/mol or more, since exact exchange favours it. Other singlet molecules are restricted and untested. r²SCAN has no exact exchange, and usually puts barriers too low. Spin–orbit coupling is left out, but for the levels of free O, OH and halogen atoms, which are from separate first-order PBE0 runs in our DFT code.", "CCSD(T)": "On restricted Hartree–Fock orbitals with a frozen core, in def2-TZVPP, plus MP2's change on going to def2-QZVPP. It isn't extrapolated to a complete basis. Transition metals' outer s and p shells, and the d shells of Ga to Br and In to I, are correlated in these valence bases with no counterpoise correction, which overbinds their saddles and complexes (by up to 26 kJ/mol, or 39%, in a few tests in MP2).", "thermal_terms": "Ideal gases at 1 bar, of rigid rotors with unscaled harmonic vibrations, each in one conformer. The entropy of modes under about 100 cm⁻¹ is damped by Grimme's formula. All the methods share these terms.", "rates": "Transition-state theory from the free reactants over each saddle, with Eckart's tunnelling. That is in series with their meeting, as hard spheres 5 Å across, and with the products' parting, by detailed balance with such a meeting (or for a single product, with its falling apart at kT/h). They're forward rates, in the limit of high pressure, with any complex in a steady state. An error of 10 kJ/mol changes one eightfold at 300 °C. The shared entropies' error can be tenfold too, and isn't in the spread."}, "known_errors": ["Against measurements on small molecules, ωB97M-V missed three of our five marks. Its reaction enthalpies are off by 7 kJ/mol on average (8%) in 27 cases with no transition metal, which passed, and by 20 (24%) in 14 with one, which missed. Its 16 rates of abstraction are off threefold on average, which passed. Its 12 other rates are off twentyfold, and their changes between like cases by 106%, which missed. The worst are its only two of transition metals: Ti(NMe2)4 with NH3 is ten million times too slow, for no known reason, and Fe(CO)4 with H2, which changes spin, 20,000 times too fast. Its 20 activation energies are off by 7 kJ/mol (42%), which missed. In that order CCSD(T), which lacks that Ti case, is off by 6%, 16%, elevenfold, eightfold and 21%. Four more cases have no calculated rate. Nearly all the rates are of silanes and germanes, and none is of Mo, W, Ru, Rh or Ir, nor of an exchange between centres, a silylation, an addition to an oxo or a transfer of O.", "In 47 random cases with a rate, most of them small, a separate search from other random starts gave one over ten times higher in 1 (2%), by 300,000 times, and over ten times lower in 2.", "DFT refines only the potential's lowest saddle for a stage, unless that fails. "], "molecules": {"SiH(CH3)2(N(CH3)2)": {"spin": "singlet", "reacting_bonds": ["Si–C 1.87 Å, order 1.12"], "charges_e": ["Si +0.39"], "dipole_D": 0.85, "symmetry_number": 1}, "SiH4": {"spin": "singlet", "reacting_bonds": ["Si–H 1.48 Å, order 0.96"], "charges_e": ["Si +0.29"], "dipole_D": 0.0, "symmetry_number": 12}, "SiH2(CH3)(N(CH3)2)": {"spin": "singlet", "reacting_bonds": ["Si–H 1.49 Å, order 0.95"], "charges_e": ["Si +0.36"], "dipole_D": 1.14, "symmetry_number": 1}, "SiH3CH3": {"spin": "singlet", "reacting_bonds": ["Si–C 1.87 Å, order 1.10"], "charges_e": ["Si +0.31"], "dipole_D": 0.83, "symmetry_number": 3}}, "reaction_enthalpy_at_298_K_kJ_mol": {"ωB97M-V": 7.2, "PW6B95-D3(BJ)": 5.4, "PBE0-D3(BJ)": 5.9, "r²SCAN-D4": 6.7, "CCSD(T)": 7.2, "range": "1.8 kJ/mol, of values near zero", "signs": "agree"}, "of_which_zero_point_kJ_mol": 3.0, "reaction_entropy_at_298_K_J_mol_K": 10.1, "ωB97M-V_reaction_free_energy_at_1_bar_kJ_mol": {"100 °C": 3.4, "200 °C": 2.4, "300 °C": 1.4, "400 °C": 0.4}, "paths": [{"whole_spin": "singlet", "tries": 144, "path": "The lowest found. A lower one may exist.", "stages": [{"saddle_between": "the reactants' complex and the products' complex, by descents on the potential, whose saddle is like this one", "imaginary_mode_cm-1": "432i", "enthalpy_over_the_free_reactants_at_298_K_kJ_mol": {"ωB97M-V": 257.7, "PW6B95-D3(BJ)": 242.1, "PBE0-D3(BJ)": 238.9, "r²SCAN-D4": 243.9, "CCSD(T)": 263.6, "range": "24.7 kJ/mol, 10% of their mean size", "signs": "agree"}, "of_which_zero_point_kJ_mol": 14.4, "entropy_at_298_K_J_mol_K": -171.4, "parting": ["Si–C 2.16 Å, order 0.56", "Si–H 1.65 Å, order 0.45"], "forming": ["Si–H 1.68 Å, order 0.38", "Si–C 2.14 Å, order 0.58"], "other_bonds_between_the_two": ["Si–Si 2.59 Å, order 0.30"], "charge_on_the_first_reactants_atoms_e": 0.08, "structure_Å": "C 0.00 0.00 0.00; H 0.10 -1.10 0.04; H -0.15 0.37 1.03; H 0.95 0.41 -0.37; N -1.09 0.40 -0.86; C -2.36 -0.18 -0.46; H -2.31 -1.28 -0.48; H -3.16 0.14 -1.13; H -2.64 0.12 0.57; Si -0.96 1.54 -2.15; H -2.43 1.66 -2.41; C -0.33 3.28 -1.87; H 0.11 3.36 -0.86; H 0.47 3.55 -2.59; H -1.14 4.02 -1.96; C -0.87 1.29 -4.29; H -1.71 0.67 -4.60; H -0.13 1.33 -5.11; H -1.20 2.33 -4.21; Si 0.65 0.01 -3.48; H 0.66 1.09 -2.23; H 0.87 -1.02 -2.42; H 1.92 0.61 -3.97; H 0.19 -0.90 -4.60"}]}], "rates": {"°C": [100, 200, 300, 400], "log10_rate_constant_cm3_per_molecule_and_s": {"ωB97M-V": [-51.4, -43.6, -38.5, -34.9], "PW6B95-D3(BJ)": [-49.2, -41.9, -37.1, -33.7], "PBE0-D3(BJ)": [-48.7, -41.5, -36.8, -33.4], "r²SCAN-D4": [-49.4, -42.1, -37.2, -33.8], "CCSD(T)": [-52.2, -44.3, -39.0, -35.4], "range": [3.5, 2.8, 2.2, 2.0]}, "ωB97M-V_log10_chance_per_collision": [-42.0, -34.3, -29.3, -25.7], "ωB97M-V_limited_at_300_°C_by": "a saddle", "ωB97M-V_tunnelling_factor_at_the_highest_saddle": [1.1, 1.1, 1.1, 1.0]}, "run_times": ["search over shapes, conformers and spins, with the learned potential OrbMol-v2, 4 runs (5 to 19 atoms): 13 to 49 s each on 4 vCPUs (AMD EPYC, Intel Xeon).", "ωB97X-D3(BJ) relaxations and vibrations, and single points in four functionals, in PySCF, 2 runs (16 to 19 atoms): 295 to 431 s each on 8 vCPUs (AMD EPYC).", "ωB97X-D3(BJ) relaxations and vibrations, and single points in four functionals, in PySCF, 2 runs (5 to 8 atoms): 24 to 72 s each on 4 vCPUs (AMD EPYC).", "search for a reaction's path, with the learned potential OrbMol-v2, 2 runs (24 atoms): 1,205 to 1,326 s each on 16 vCPUs (AMD EPYC).", "ωB97X-D3(BJ) saddle search and vibrations, and single points in four functionals, in PySCF (24 atoms): 1,845 s on 8 vCPUs (AMD EPYC).", "CCSD(T) in a triple-zeta basis, and MP2 in that and a quadruple-zeta one, in PySCF (24 atoms): 2,911 s on 32 vCPUs (Intel Xeon).", "CCSD(T) in a triple-zeta basis, and MP2 in that and a quadruple-zeta one, in PySCF, 2 runs (16 to 19 atoms): 469 to 1,846 s each on 16 vCPUs (AMD EPYC, Intel Xeon).", "CCSD(T) in a triple-zeta basis, and MP2 in that and a quadruple-zeta one, in PySCF, 2 runs (5 to 8 atoms): 38 to 39 s each on 4 vCPUs (AMD EPYC)."]}